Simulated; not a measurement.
{"material": "Cmcm Zr₃AlN(010) on C2/m In₂Si₂O₇(010)", "family": "metals on semiconductors and insulators", "design": {"substrate": "In2Si2O7", "film": "Zr3AlN", "fit": 1}, "method": "One abrupt interface between two stoichiometric slabs in vacuum, at 0 K, with the film strained to the substrate. Indices are on the axes of each space group's standard setting. Each crystal was relaxed beforehand in r²SCAN+rVV10 in VASP. The learned potential PET-MAD ranked its faces and endings, and with D3 chose the arrangement, and but for magnetic metals and some other magnets set the film's thinning and inner displacements and each slab's far face, which DFT holds as they are. r²SCAN+rVV10 in our DFT code (PAW, 480 eV, dipole correction) relaxed up to 6 Å on each side of the interface, and the same atoms of each slab alone, for up to three pairs of endings. The values are those of the pair with the highest work of separation less the cost of its two cuts, which is the potential's less what the bare slabs gain in DFT. Band edges are those of the unstrained bulk crystals in HSE06, plus any spin–orbit shift from r²SCAN in VASP, lined up by the atoms' potentials in each slab's middle, and followed to the interface along any field there.", "check_against_measurements": {"summary": "The barriers were compared with published measurements on 249 pairs, whatever face was measured and with a pair's two barriers related by its measured gap, and were 0.45 eV off for electrons and 0.53 for holes (root mean square), with the largest misses on wide gaps. Their differences between two substrates under one metal beat predicting none, though for electrons only narrowly without the gaps of over 5 eV, but those between two metals on one substrate didn't: they were 0.44 eV off against 0.38, though 70% of those measured at 0.2 eV or more had the right sign. The works were compared with those of 62 pairs, mostly from liquid drops on ceramics or glass and then raised by 28% (the median by which the solid metals' calculated surface energies exceed their liquids' measured surface tensions), and were 0.76 J/m² too high on average, most of all on nitrides, SiC and diamond, and their differences were worse than predicting none (1.04 against 0.54 J/m²). The dipole is unchecked. Where two metals' barriers were calculated to differ by 0.65 eV or more, the measured difference was typically a third of that, so a ranking of metals is the calculation's, and may not hold in real contacts. The 25 electron barriers that were calculated at 0.6 eV or less, with 1.5 eV or more for holes, were 0.5 eV too low on average. About a fifth of the library was added after this comparison: most of its magnets, ordered alloys and semimetals, every crystal of over 24 atoms, and those with Pr, Nd or a noble gas. Eleven electron barriers with those metals, seven of them Cr's, were then 0.77 eV off, or 0.43 without Cr on BN, which was 2.2 eV too low. Three more were stopped unfinished.", "properties": {"electron barrier": {"bar": "missed, with an error in a change of substrate of 0.63 eV, against a bar of 0.40 and 1.31 for predicting no change", "least_change_taken_as_resolved": "0.65 eV"}, "hole barrier": {"bar": "missed, with an error in a change of substrate of 0.80 eV, against a bar of 0.40 and 1.71 for predicting no change", "least_change_taken_as_resolved": "0.8 eV"}}, "failed": {"a barrier's change between two metals on one substrate": "an error of 0.44 eV, against a bar of 0.40 and 0.38 for predicting no change", "work of separation": "an error in a change of 1.04 J/m², against a bar of 0.45 and 0.54 for predicting no change"}}, "known_limit": "Against measurements of liquid metals on crystals with a gap, this method's works of separation did worse than predicting no change. They are those of ideal, clean faces, and can be many times the measured ones, above all on diamond, SiC and nitrides.", "warnings": ["Nothing tests how far the two crystals would react in time, or whether this interface could be grown. Other faces, endings or oxygen contents can give very different values."], "caution": "Some of these results are doubtful; see the notes after them.", "substrate": {"formula": "In2Si2O7", "space_group": "C2/m", "lattice_lengths_A": [6.643, 8.621, 4.704], "face": "(010)", "cells_in_the_ending": 1, "outer_planes_before_relaxing": "In, O₂ at 0.3 Å, Si₂O₃ at 1.7 Å", "on_the_relaxed_bare_face": "each element's outermost atom lies at a depth of 0.0 Å for O, 0.1 Å for In and 1.4 Å for Si", "hse06_gap_eV": 4.78, "r2scan_rvv10_gap_without_spin_orbit_coupling_eV": 3.6, "spin_orbit_coupling_included": true, "bare_ionisation_energy_eV": 7.86, "bare_electron_affinity_eV": 3.09}, "film": {"formula": "Zr3AlN", "space_group": "Cmcm", "lattice_lengths_A": [3.361, 11.527, 8.983], "face": "(010)", "cells_in_the_ending": 1, "outer_planes_before_relaxing": "Zr₂, Zr at 0.9 Å, N₂ at 1.5 Å, Zr at 2.0 Å", "on_the_relaxed_bare_face": "each element's outermost atom lies at a depth of 0.0 Å for Zr, 1.3 Å for N and 4.2 Å for Al", "note": "The lattice lengths are the unstrained crystal's, and the bare levels the strained film's.", "bare_work_function_eV": 3.93}, "fit": "3 cells of Zr₃AlN(010) on 3 of In₂Si₂O₇(010), with [001] along [10-1], in 91.4 Å² and 225 atoms; the film is strained by +4.5% and −3.4% in the plane and −0.1% along its normal", "values": {"electron_barrier_eV": 0.3, "hole_barrier_eV": 4.48, "work_of_separation_J_per_m2": 3.4, "shortest_distance_across_A": 2.22, "interface_dipole_eV": 0.55}, "standard_errors": {"electron_barrier_eV": 0.2, "hole_barrier_eV": 0.2, "interface_dipole_eV": 0.2}, "definitions": {"electron_barrier_eV": "The substrate's conduction edge less the Fermi level.", "hole_barrier_eV": "The Fermi level less the substrate's valence edge.", "work_of_separation_J_per_m2": "The energy to part the interface into two relaxed slabs, with the film still strained.", "shortest_distance_across_A": "The shortest distance between an atom of the substrate and one of the film.", "interface_dipole_eV": "How far joining raises the film's levels against the substrate's, from where a common vacuum level puts them.", "standard_errors": "Rough allowances for tied endings, a field in a slab, charge in r²SCAN's bands or a semimetal's gap on the k-mesh. They aren't statistical, and leave out the method's own error."}, "search": ["the learned potential PET-MAD, with D3's dispersion, relaxed 30 placings of 3 pairs of endings, and has a work of separation of 3.47 J/m² for this one", "In₂Si₂O₇ ends, before relaxing and in one cell of its face, in In, O₂ at 0.3 Å, Si₂O₃ at 1.7 Å", "Zr₃AlN ends, before relaxing and in one cell of its face, in Zr₂, Zr at 0.9 Å, N₂ at 1.5 Å, Zr at 2.0 Å"], "other_endings": ["in the same DFT with Zr₃AlN ending in Al, Zr₂ at 1.5 Å, Zr at 2.4 Å, N₂ at 2.9 Å (the cut goes through a plane of Al₂, and leaves it partly filled, with Al), which ranks 0.54 J/m² behind: electron barrier 0.37 eV, hole barrier 4.41 eV, dipole +1.32 eV and work of separation 2.82 J/m², with a bare work function of 4.78 eV for Zr₃AlN and Al–O nearest across (its joined cell's furthest atom, of In, moved 3.48 Å; less sure, for charge in r²SCAN's own bands, a rearranged joined cell and the start of a reaction or of mixing)", "in the same DFT with Zr₃AlN ending in Al₂, Zr₂ at 1.5 Å, Zr at 2.4 Å, N₂ at 2.9 Å, which ranks 0.62 J/m² behind: electron barrier 0.79 eV, hole barrier 3.99 eV, dipole +0.22 eV and work of separation 2.78 J/m², with a bare work function of 4.10 eV for Zr₃AlN and Al–O nearest across (its joined cell's furthest atom, of Al, moved 3.52 Å; less sure, for a rearranged joined cell and the start of a reaction or of mixing)"], "bonding": "shortest distance across 2.22 Å (Zr–O, the film's atom first); contacts within 1.17 times their covalent radii and 0.7 Å of both atoms' shortest: Zr–O 13.1 per nm² at 2.22–2.57 Å, Zr–In 7.7 per nm² at 2.77–3.23 Å", "structure": {"cell_A": [[-6.173, 6.479, 0.0], [-7.94, -6.479, 0.0], [0.0, 0.0, 44.8]], "symbols": "In O O Si Si O O O O O In In O O Si Si O O O O O In In O O Si Si O O O O O In In O O Si Si O O O O O In In O O Si Si O O O O O In In O O Si Si O O O O O In In O O Si Si O O O O O In In O O Si Si O O O O O In In O O Si Si O O O O O In In O O Si Si O O O O O In In O O Si Si O O O O O In In O O Si Si O O O O O In In O O Si Si O O O O O In In O O Si Si O O O O O In In O O Si Si O O O O O In Al Al Zr Zr Zr N N Zr Zr Zr Al Al Zr Zr Zr N N Zr Zr Zr Al Al Zr Zr Zr N N Zr Zr Zr Al Al Zr Zr Zr N N Zr Zr Zr Al Al Zr Zr Zr N N Zr Zr Zr Al Al Zr Zr Zr N N Zr Zr Zr", "substrate_atoms": 165, "positions_from_the_learned_potential_A": [[-3.97, -3.24, 6.63], [-8.7, 1.8, 6.52], [-6.89, 4.68, 6.51], [-7.73, 5.08, 7.86], [-7.85, 1.4, 7.86], [-7.06, 0.0, 7.62], [-8.96, 4.04, 8.14], [-6.62, 2.44, 8.14], [-6.81, 5.06, 9.22], [-8.78, 1.42, 9.22], [-3.97, -3.24, 9.72], [-4.7, 0.0, 10.63], [-3.3, -1.71, 10.99], [-6.11, 1.71, 10.98], [-7.05, 1.81, 12.31], [-2.36, -1.81, 12.31], [-7.79, 3.24, 12.31], [-8.24, 0.71, 12.31], [-1.17, -0.71, 12.31], [-6.12, 1.72, 13.66], [-3.29, -1.72, 13.66], [-4.7, -0.0, 13.97], [-10.14, 3.24, 14.96], [-8.72, 1.52, 15.28], [-6.86, 4.96, 15.28], [-7.78, 5.05, 16.62], [-7.8, 1.43, 16.62], [-7.06, -0.0, 16.62], [-8.97, 3.95, 16.62], [-6.61, 2.53, 16.62], [-6.86, 4.96, 17.97], [-8.72, 1.52, 17.97], [-10.14, 3.24, 18.28], [-4.7, -0.0, 19.27], [-3.29, -1.72, 19.59], [-6.12, 1.72, 19.59], [-7.05, 1.81, 20.93], [-2.36, -1.81, 20.93], [-7.79, 3.24, 20.93], [-8.24, 0.71, 20.93], [-1.17, -0.71, 20.93], [-6.23, 1.7, 22.32], [-3.19, -1.7, 22.32], [-4.71, 0.0, 22.64], [-5.54, 3.33, 23.47], [-8.74, 1.19, 24.29], [-6.84, 5.28, 24.27], [-2.06, -1.15, 25.12], [-7.34, 1.14, 25.14], [-3.11, -0.02, 24.65], [-8.97, 3.9, 25.13], [-6.61, 2.58, 25.14], [-1.88, -0.68, 26.71], [-7.53, 0.69, 26.73], [-5.88, 4.06, 26.61], [-5.44, 3.24, 6.63], [-3.99, 1.8, 6.52], [-10.12, -1.8, 6.51], [-10.97, -1.4, 7.86], [-3.15, 1.4, 7.86], [-2.35, 0.0, 7.62], [-4.26, 4.04, 8.14], [-9.86, -4.04, 8.14], [-10.04, -1.42, 9.22], [-4.07, 1.42, 9.22], [-5.44, 3.24, 9.72], [-0.0, 0.0, 10.63], [-4.77, 4.77, 10.99], [-9.34, -4.77, 10.98], [-2.34, 1.81, 12.31], [-11.77, -1.81, 12.31], [-3.09, 3.24, 12.31], [-3.54, 0.71, 12.31], [-10.58, -0.71, 12.31], [-9.36, -4.76, 13.66], [-4.75, 4.76, 13.66], [0.0, 0.0, 13.97], [-5.44, 3.24, 14.96], [-4.02, 1.52, 15.28], [-10.09, -1.52, 15.28], [-11.02, -1.43, 16.62], [-3.1, 1.43, 16.62], [-2.35, -0.0, 16.62], [-4.27, 3.95, 16.62], [-9.84, -3.95, 16.62], [-10.09, -1.52, 17.97], [-4.02, 1.52, 17.97], [-5.44, 3.24, 18.28], [0.0, 0.0, 19.27], [-4.75, 4.76, 19.59], [-9.36, -4.76, 19.59], [-2.34, 1.81, 20.93], [-11.77, -1.81, 20.93], [-3.09, 3.24, 20.93], [-3.54, 0.71, 20.93], [-10.58, -0.71, 20.93], [-9.37, -4.76, 22.29], [-4.8, 4.83, 22.28], [-7.98, -6.43, 22.57], [-8.67, -3.24, 23.55], [-4.11, 1.86, 23.71], [-10.05, -1.59, 23.91], [-11.03, -1.42, 25.17], [-3.35, 1.57, 25.11], [-11.75, 0.0, 25.05], [-4.29, 3.99, 25.18], [-9.84, -4.14, 25.2], [-10.27, -1.52, 26.64], [-4.1, 1.66, 26.59], [-8.67, -3.26, 26.84], [-8.68, -3.24, 6.63], [-7.23, -4.68, 6.52], [-5.42, -1.8, 6.51], [-6.26, -1.4, 7.86], [-6.38, -5.08, 7.86], [-11.76, 0.0, 7.62], [-7.5, -2.44, 8.14], [-5.15, -4.04, 8.14], [-5.34, -1.42, 9.22], [-7.31, -5.06, 9.22], [-8.68, -3.24, 9.72], [-9.41, 0.0, 10.63], [-8.01, -1.71, 10.99], [-10.81, 1.71, 10.98], [-11.75, 1.81, 12.31], [-7.07, -1.81, 12.31], [-6.32, -3.24, 12.31], [-12.94, 0.71, 12.31], [-5.87, -0.71, 12.31], [-10.83, 1.72, 13.66], [-7.99, -1.72, 13.66], [-9.41, -0.0, 13.97], [-8.67, -3.24, 14.96], [-7.26, -4.96, 15.28], [-5.39, -1.52, 15.28], [-6.31, -1.43, 16.62], [-6.33, -5.05, 16.62], [-11.76, -0.0, 16.62], [-7.51, -2.53, 16.62], [-5.14, -3.95, 16.62], [-5.39, -1.52, 17.97], [-7.26, -4.96, 17.97], [-8.67, -3.24, 18.28], [-9.41, -0.0, 19.27], [-7.99, -1.72, 19.59], [-10.83, 1.72, 19.59], [-11.75, 1.81, 20.93], [-7.07, -1.81, 20.93], [-6.32, -3.24, 20.93], [-12.94, 0.71, 20.93], [-5.87, -0.71, 20.93], [-10.78, 1.65, 22.28], [-7.98, -1.72, 22.29], [-9.37, -0.05, 22.57], [-10.04, 3.16, 23.46], [-7.3, -4.9, 23.9], [-5.31, -1.85, 23.7], [-6.05, -1.58, 25.12], [-6.32, -5.07, 25.17], [-6.3, 0.01, 24.67], [-7.5, -2.35, 25.21], [-5.12, -3.98, 25.17], [-5.29, -1.67, 26.59], [-7.07, -4.96, 26.63], [-9.69, 2.39, 26.59], [-10.42, 1.06, 38.29], [-6.02, -1.1, 38.08], [-4.15, -3.0, 36.8], [-7.87, 0.8, 36.8], [-7.34, -2.18, 35.83], [-5.77, -3.79, 35.36], [-8.9, -0.56, 35.36], [-10.42, 1.06, 34.81], [-4.73, -2.44, 33.9], [-7.29, 0.25, 33.89], [-9.1, 2.14, 32.48], [-7.4, -2.22, 32.45], [-5.54, -4.05, 31.06], [-9.19, -0.33, 31.08], [-6.07, -1.07, 30.27], [-4.53, -2.58, 29.61], [-7.55, 0.53, 29.59], [-11.75, -0.02, 29.19], [-6.02, -3.34, 28.18], [-8.7, -0.6, 28.13], [-5.13, 5.38, 38.29], [-8.67, -3.26, 38.08], [-6.8, -5.16, 36.8], [-10.52, -1.36, 36.8], [-2.05, 2.14, 35.83], [-8.42, -5.95, 35.36], [-3.61, 3.76, 35.36], [-5.13, 5.38, 34.81], [-7.38, -4.6, 33.9], [-9.94, -1.91, 33.89], [-11.74, -0.02, 32.48], [-9.91, -4.3, 32.45], [-8.13, -6.18, 31.08], [-3.83, 4.01, 31.06], [-8.66, -3.26, 29.99], [-7.09, -4.86, 29.53], [-10.23, -1.65, 29.54], [-6.42, 4.24, 29.35], [-0.69, 0.54, 28.12], [-3.37, 3.3, 28.18], [-7.77, 3.22, 38.29], [-3.37, 1.06, 38.08], [-1.5, -0.84, 36.8], [-5.23, 2.96, 36.8], [-4.69, -0.02, 35.83], [-3.13, -1.63, 35.36], [-6.26, 1.6, 35.36], [-7.77, 3.22, 34.81], [-2.09, -0.28, 33.9], [-4.65, 2.41, 33.89], [-6.45, 4.3, 32.48], [-4.69, -0.02, 32.51], [-2.9, -1.88, 31.08], [-6.48, 1.84, 31.08], [-3.31, 1.03, 30.27], [-1.84, -0.57, 29.59], [-4.86, 2.54, 29.62], [-9.14, 2.2, 29.34], [-3.56, -1.25, 28.1], [-5.83, 1.21, 28.11]], "relaxed_positions_A": [[-3.97, -3.24, 6.63], [-8.7, 1.8, 6.52], [-6.89, 4.68, 6.51], [-7.73, 5.08, 7.86], [-7.85, 1.4, 7.86], [-7.06, 0.0, 7.62], [-8.96, 4.04, 8.14], [-6.62, 2.44, 8.14], [-6.81, 5.06, 9.22], [-8.78, 1.42, 9.22], [-3.97, -3.24, 9.72], [-4.7, 0.0, 10.63], [-3.3, -1.71, 10.99], [-6.11, 1.71, 10.98], [-7.05, 1.81, 12.31], [-2.36, -1.81, 12.31], [-7.79, 3.24, 12.31], [-8.24, 0.71, 12.31], [-1.17, -0.71, 12.31], [-6.12, 1.72, 13.66], [-3.29, -1.72, 13.66], [-4.7, 0.0, 13.97], [-10.14, 3.24, 14.96], [-8.72, 1.52, 15.28], [-6.86, 4.96, 15.28], [-7.78, 5.05, 16.62], [-7.8, 1.43, 16.62], [-7.06, 0.0, 16.62], [-8.97, 3.95, 16.62], [-6.61, 2.53, 16.62], [-6.86, 4.96, 17.97], [-8.72, 1.52, 17.97], [-10.14, 3.24, 18.28], [-4.7, 0.0, 19.27], [-3.29, -1.72, 19.59], [-6.12, 1.72, 19.59], [-7.05, 1.81, 20.93], [-2.36, -1.81, 20.93], [-7.79, 3.24, 20.93], [-8.24, 0.71, 20.93], [-1.17, -0.71, 20.93], [-6.2, 1.71, 22.3], [-3.21, -1.71, 22.3], [-4.7, 0.0, 22.68], [-5.54, 3.34, 23.5], [-8.72, 1.21, 24.21], [-6.86, 5.27, 24.21], [-2.06, -1.14, 25.11], [-7.35, 1.14, 25.11], [-3.11, -0.02, 24.61], [-8.96, 3.9, 25.11], [-6.62, 2.58, 25.12], [-1.83, -0.67, 26.67], [-7.59, 0.67, 26.67], [-5.91, 4.03, 26.67], [-5.44, 3.24, 6.63], [-3.99, 1.8, 6.52], [-10.12, -1.8, 6.51], [-10.97, -1.4, 7.86], [-3.15, 1.4, 7.86], [-2.35, 0.0, 7.62], [-4.26, 4.04, 8.14], [-9.86, -4.04, 8.14], [-10.04, -1.42, 9.22], [-4.07, 1.42, 9.22], [-5.44, 3.24, 9.72], [-0.0, 0.0, 10.63], [-4.77, 4.77, 10.99], [-9.34, -4.77, 10.98], [-2.34, 1.81, 12.31], [-11.77, -1.81, 12.31], [-3.09, 3.24, 12.31], [-3.54, 0.71, 12.31], [-10.58, -0.71, 12.31], [-9.36, -4.76, 13.66], [-4.75, 4.76, 13.66], [0.0, 0.0, 13.97], [-5.44, 3.24, 14.96], [-4.02, 1.52, 15.28], [-10.09, -1.52, 15.28], [-11.02, -1.43, 16.62], [-3.1, 1.43, 16.62], [-2.35, 0.0, 16.62], [-4.27, 3.95, 16.62], [-9.84, -3.95, 16.62], [-10.09, -1.52, 17.97], [-4.02, 1.52, 17.97], [-5.44, 3.24, 18.28], [0.0, 0.0, 19.27], [-4.75, 4.76, 19.59], [-9.36, -4.76, 19.59], [-2.34, 1.81, 20.93], [-11.77, -1.81, 20.93], [-3.09, 3.24, 20.93], [-3.54, 0.71, 20.93], [-10.58, -0.71, 20.93], [-9.35, -4.75, 22.27], [-4.8, 4.83, 22.26], [-7.97, -6.42, 22.59], [-8.67, -3.24, 23.58], [-4.09, 1.87, 23.7], [-10.06, -1.61, 23.9], [-11.04, -1.41, 25.19], [-3.35, 1.56, 25.12], [-11.76, -0.0, 24.97], [-4.31, 4.0, 25.19], [-9.84, -4.14, 25.21], [-10.26, -1.5, 26.62], [-4.12, 1.64, 26.57], [-8.67, -3.25, 26.81], [-8.68, -3.24, 6.63], [-7.23, -4.68, 6.52], [-5.42, -1.8, 6.51], [-6.26, -1.4, 7.86], [-6.38, -5.08, 7.86], [-11.76, 0.0, 7.62], [-7.5, -2.44, 8.14], [-5.15, -4.04, 8.14], [-5.34, -1.42, 9.22], [-7.31, -5.06, 9.22], [-8.68, -3.24, 9.72], [-9.41, 0.0, 10.63], [-8.01, -1.71, 10.99], [-10.81, 1.71, 10.98], [-11.75, 1.81, 12.31], [-7.07, -1.81, 12.31], [-6.32, -3.24, 12.31], [-12.94, 0.71, 12.31], [-5.87, -0.71, 12.31], [-10.83, 1.72, 13.66], [-7.99, -1.72, 13.66], [-9.41, 0.0, 13.97], [-8.67, -3.24, 14.96], [-7.26, -4.96, 15.28], [-5.39, -1.52, 15.28], [-6.31, -1.43, 16.62], [-6.33, -5.05, 16.62], [-11.76, 0.0, 16.62], [-7.51, -2.53, 16.62], [-5.14, -3.95, 16.62], [-5.39, -1.52, 17.97], [-7.26, -4.96, 17.97], [-8.67, -3.24, 18.28], [-9.41, 0.0, 19.27], [-7.99, -1.72, 19.59], [-10.83, 1.72, 19.59], [-11.75, 1.81, 20.93], [-7.07, -1.81, 20.93], [-6.32, -3.24, 20.93], [-12.94, 0.71, 20.93], [-5.87, -0.71, 20.93], [-10.78, 1.65, 22.26], [-8.0, -1.73, 22.27], [-9.38, -0.06, 22.59], [-10.04, 3.14, 23.49], [-7.28, -4.87, 23.9], [-5.32, -1.87, 23.7], [-6.05, -1.57, 25.12], [-6.3, -5.07, 25.18], [-6.3, 0.01, 24.62], [-7.5, -2.34, 25.21], [-5.09, -4.0, 25.19], [-5.28, -1.64, 26.57], [-7.08, -4.99, 26.62], [-9.66, 2.44, 26.66], [-10.43, 1.06, 38.3], [-6.03, -1.1, 38.09], [-4.16, -3.0, 36.82], [-7.88, 0.8, 36.81], [-7.35, -2.18, 35.85], [-5.78, -3.79, 35.37], [-8.91, -0.56, 35.37], [-10.43, 1.06, 34.82], [-4.74, -2.44, 33.91], [-7.3, 0.25, 33.91], [-9.12, 2.13, 32.49], [-7.4, -2.21, 32.46], [-5.56, -4.05, 31.05], [-9.18, -0.34, 31.08], [-6.08, -1.06, 30.27], [-4.53, -2.58, 29.62], [-7.55, 0.53, 29.6], [-11.75, -0.02, 29.15], [-6.01, -3.3, 28.2], [-8.68, -0.61, 28.14], [-5.13, 5.38, 38.3], [-8.67, -3.26, 38.09], [-6.8, -5.16, 36.82], [-10.53, -1.36, 36.81], [-2.05, 2.14, 35.85], [-8.43, -5.95, 35.37], [-3.62, 3.76, 35.37], [-5.13, 5.38, 34.82], [-7.39, -4.6, 33.91], [-9.95, -1.91, 33.91], [-11.75, -0.02, 32.49], [-9.93, -4.3, 32.46], [-8.15, -6.17, 31.08], [-3.83, 4.02, 31.05], [-8.67, -3.26, 30.04], [-7.1, -4.85, 29.52], [-10.23, -1.66, 29.52], [-6.46, 4.26, 29.37], [-0.72, 0.58, 28.14], [-3.39, 3.26, 28.21], [-7.78, 3.22, 38.3], [-3.38, 1.06, 38.09], [-1.51, -0.84, 36.82], [-5.23, 2.96, 36.81], [-4.7, -0.02, 35.85], [-3.13, -1.63, 35.37], [-6.26, 1.6, 35.37], [-7.78, 3.22, 34.82], [-2.09, -0.28, 33.91], [-4.65, 2.41, 33.91], [-6.44, 4.32, 32.49], [-4.7, -0.02, 32.52], [-2.92, -1.88, 31.08], [-6.47, 1.85, 31.08], [-3.32, 1.02, 30.27], [-1.84, -0.56, 29.6], [-4.86, 2.55, 29.63], [-9.11, 2.19, 29.37], [-3.54, -1.24, 28.14], [-5.85, 1.22, 28.14]], "largest_force_eV_per_A": 0.017}, "notes_on_the_results": {"warnings": ["The Fermi level has reached r²SCAN's own conduction band, whose carriers hold it back, so the barriers are less sure. The edges are read just behind the relaxed atoms.", "The joined cell has rearranged, moving an atom of O in In₂Si₂O₇ by 1.4 Å, and another search could end elsewhere."]}, "run_times": ["structure search with the learned potential PET-MAD and D3 (225 atoms): 879 s on 16 vCPUs (AMD EPYC).", "r²SCAN+rVV10 potentials and edges of a bulk crystal in our DFT code (11 atoms): 7 s on 16 vCPUs (AMD EPYC).", "HSE06 band edges of a bulk crystal in our DFT code (11 atoms): 8 s on 16 vCPUs (AMD EPYC).", "r²SCAN+rVV10 relaxation of a slab in our DFT code, 7 runs (60 to 225 atoms): 51 to 2,008 s each on 16 vCPUs (AMD EPYC, Intel Xeon).", "r²SCAN+rVV10 single point of a slab in our DFT code, 3 runs (225 atoms): 188 to 419 s each on 60 vCPUs (AMD EPYC, Intel Xeon).", "r²SCAN+rVV10 single point of a slab in our DFT code, 4 runs (60 to 165 atoms): 46 to 270 s each on 16 vCPUs (Intel Xeon)."]}